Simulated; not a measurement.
{"formula": "Sc2SeS", "space_group": "P6_3/mmc", "property": "orbital make-up of the electronic states", "method": {"name": "r²SCAN, with Löwdin's projections of the states", "program": "our DFT code", "known_error": "In our tests on 61 crystals, our DFT code and VASP agreed within 0.05 eV on a centre and 1 point on a share nine times in ten, but another choice of orbitals often changes a share by 10 to 60% of itself, and typically moves a centre by 0.1 eV, or by 0.3 for an early metal's d and 0.7 for a metal's p."}, "notes": ["Our DFT code projects the states on free atoms' orbitals, made orthogonal by Löwdin's method, and our own script averages over energy, so counts and shares are approximate.", "A shell's centre is the mean energy of the middle 80% of its filled states, over all its element's atoms, and its marks are the means around their 10% and 90% points. Its count includes its share of the bonds, so a formally empty shell has one too.", "Energies are from the Fermi level, and states are counted down to −17 eV. A shell may have gaps between its marks, so its centre is a mean and needn't be a level. Weight in a distant band can pull a mark far out, and the centre too.", "Densities of states are of both spins, and are converged to about 5%, except beside narrow peaks and in dips. Those at the Fermi level are averaged over about 0.1 eV, so beside a steep edge they take in its tail.", "The rest of the states lies in shells that aren't named, such as most elements' outer s, or in no orbital, as between the atoms. Most metals' empty p shells aren't projected on, so their neighbours' counts and shares take in part of that weight.", "The d shell of Sc is wide enough to take in part of the neighbours' states, so its weight in the filled states and at the Fermi level can be too high.", "These states are calculated without spin–orbit coupling, which would split Se 4p."], "caution": "The crystal's structure or ground state is in some doubt; see the notes after the results.", "structure": {"cell": {"a": 3.722, "c": 12.607}, "sites": [["Sc", "4f", "1/3", "2/3", 0.6101], ["Se", "2c", "1/3", "2/3", 0.25], ["S", "2a", 0, 0, 0]], "relaxed_in": "r²SCAN", "starting_structure": "a guess, made by putting other elements into another crystal's structure, and relaxing or resizing it with learned potentials"}, "values": {"filled_shells": {"Sc 3d": {"electrons_per_atom": 2.0, "centre_eV": -3.32, "lower_mark_eV": null, "upper_mark_eV": -0.4}, "Se 4p": {"electrons_per_atom": 4.8, "centre_eV": -4.73, "lower_mark_eV": -6.4, "upper_mark_eV": -3.5}, "S 3p": {"electrons_per_atom": 4.7, "centre_eV": -5.88, "lower_mark_eV": -7.1, "upper_mark_eV": -4.8}}, "states_at_the_fermi_level_per_eV_per_atom": 0.35, "mean_states_per_eV_per_atom_in_ranges_from_the_fermi_level": {"−1.5 to 0 eV": 0.32, "−0.3 to 0 eV": 0.26, "0 to 0.3 eV": 0.47, "0 to 1.5 eV": 0.85}, "shares_at_the_fermi_level_percent": {"Sc 3d": 89, "Se 4p": 2, "S 3p": 1, "the rest": 7}, "states_at_the_fermi_level_per_eV_per_atom_of_its_element": {"Sc 3d": 0.63, "Se 4p": 0.032, "S 3p": 0.02}}, "ground_state": {"method": "r²SCAN", "program": "our DFT code", "energy_above_hull_meV_per_atom": 0, "magnetic_order": "none"}, "notes_on_the_results": {"notes": ["Part of Sc 3d lies far down, among the s bands, which pull its lower mark down to −9.4 eV, so that isn't given as a value.", "Within 1.5 eV of the Fermi level the density of states, per eV and atom and averaged over about 0.1 eV, is highest (1.48) at the upper end of that range. Within 1.5 eV of the Fermi level it is lowest (0.12) at the lower end of that range.", "The remaining notes are on the crystal's structure and ground state.", "Learned potentials relaxed some other structures of this formula and put them higher, and DFT didn't calculate them, so one may still be lower."]}, "run_times": {"this_property": ["Our DFT code, r²SCAN single point with density of states (8 atoms, 363 k-points, 2,400-point k-mesh for the density of states): 26 s on 4 vCPUs (AMD EPYC)."]}}